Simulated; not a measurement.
{"material": "F-43m ZnS(100) on Pnma Sb₂Se₃(100)", "family": "junctions of semiconductors and insulators", "design": {"substrate": "Sb2Se3", "film": "ZnS", "fit": 1}, "method": "One abrupt interface between two stoichiometric slabs in vacuum, at 0 K, with the film strained to the substrate. Indices are on the axes of each space group's standard setting. Each crystal was relaxed beforehand in r²SCAN+rVV10 in VASP. The learned potential PET-MAD ranked its faces and endings, and with D3 chose the arrangement, and but for magnetic metals and some other magnets set the film's thinning and inner displacements and each slab's far face, which DFT holds as they are. r²SCAN+rVV10 in our DFT code (PAW, 480 eV, dipole correction) relaxed up to 6 Å on each side of the interface, and the same atoms of each slab alone, for up to three pairs of endings. The values are those of the pair with the highest work of separation less the cost of its two cuts, which is the potential's less what the bare slabs gain in DFT. Band edges are those of the unstrained bulk crystals in HSE06, plus any spin–orbit shift from r²SCAN in VASP, lined up by the atoms' potentials in each slab's middle, and followed to the interface along any field there.", "check_against_measurements": {"summary": "The valence offsets were compared with published measurements on 103 pairs, whatever face was measured, and the conduction offsets on 40, many of them derived from measured gaps. They were 0.91 and 0.93 eV off (root mean square). Half of the valence offsets were within 0.38 eV, but 19 missed by over 1 eV, and the worst by 3.9 eV. Sorted afterwards, those with a face that is said to be made neutral by a partly filled plane, or with a warning of a field, did no better than predicting no change, and those with a gap of over 6 eV were about 1.2 eV off. The work and the dipole are unchecked. About a fifth of the library was added after this comparison: most of its magnets, ordered alloys and semimetals, every crystal of over 24 atoms, and those with Pr, Nd or a noble gas.", "properties": {"valence offset": {"bar": "missed, with a mean error in a change of 0.92 eV, against a bar of 0.35 and 1.76 for predicting no change", "least_change_taken_as_resolved": "0.95 eV"}, "conduction offset": {"bar": "missed, with a mean error in a change of 0.70 eV, against a bar of 0.35 and 1.42 for predicting no change", "least_change_taken_as_resolved": "0.95 eV"}}}, "known_limit": "Our DFT code often warns that a k-mesh, which is shifted off Γ, lacks the crystal's symmetry. For 107 bulk crystals with that warning, the HSE06 gaps were within 0.1 eV of VASP's. Its effect on the slabs is untested.", "warnings": ["Nothing tests how far the two crystals would react in time, or whether this interface could be grown. Other faces, endings or oxygen contents can give very different values."], "caution": "Some of these results are doubtful; see the notes after them.", "substrate": {"formula": "Sb2Se3", "space_group": "Pnma", "lattice_lengths_A": [11.993, 3.991, 11.636], "face": "(100)", "cells_in_the_ending": 1, "outer_planes_before_relaxing": "Se, SbSe at 0.9 Å, SbSe at 2.0 Å, SbSe at 3.0 Å", "on_the_relaxed_bare_face": "each element's outermost atom lies at a depth of 0.0 Å for Se and 0.9 Å for Sb", "hse06_gap_eV": 1.34, "r2scan_rvv10_gap_without_spin_orbit_coupling_eV": 1.12, "spin_orbit_coupling_included": true, "bare_ionisation_energy_eV": 5.47, "bare_electron_affinity_eV": 4.13}, "film": {"formula": "ZnS", "space_group": "F-43m", "lattice_lengths_A": [5.37, 5.37, 5.37], "face": "(100)", "cells_in_the_ending": 2, "outer_planes_before_relaxing": "Zn, S₂ at 1.3 Å, Zn₂ at 2.7 Å", "on_the_relaxed_bare_face": "each element's outermost atom lies at a depth of 0.0 Å for Zn and 0.2 Å for S", "note": "The lattice lengths are the unstrained crystal's, and the bare levels the strained film's.", "hse06_gap_eV": 3.4, "r2scan_rvv10_gap_without_spin_orbit_coupling_eV": 2.7, "spin_orbit_coupling_included": true, "bare_ionisation_energy_eV": 6.27, "bare_electron_affinity_eV": 2.87}, "fit": "10 cells of ZnS(100) on 3 of Sb₂Se₃(100), with [02-1] along [001], in 139.3 Å² and 260 atoms; the film is strained by −0.3% and −3.1% in the plane and +2.1% along its normal", "values": {"valence_offset_eV": -0.01, "conduction_offset_eV": 2.06, "work_of_separation_J_per_m2": 0.32, "shortest_distance_across_A": 2.49, "interface_dipole_eV": 0.79, "alignment": "between types I and II, as the two valence edges are nearly level"}, "standard_errors": {}, "definitions": {"valence_offset_eV": "The film's valence edge less the substrate's.", "conduction_offset_eV": "The film's conduction edge less the substrate's.", "work_of_separation_J_per_m2": "The energy to part the interface into two relaxed slabs, with the film still strained.", "shortest_distance_across_A": "The shortest distance between an atom of the substrate and one of the film.", "interface_dipole_eV": "How far joining raises the film's levels against the substrate's, from where a common vacuum level puts them."}, "search": ["the learned potential PET-MAD, with D3's dispersion, relaxed 32 placings of 2 pairs of endings, and has a work of separation of 0.35 J/m² for this one", "Sb₂Se₃ ends, before relaxing and in one cell of its face, in Se, SbSe at 0.9 Å, SbSe at 2.0 Å, SbSe at 3.0 Å", "ZnS(100) is made neutral by a partly filled outer plane, and ends, before relaxing and in 2 cells of its face, in Zn, S₂ at 1.3 Å, Zn₂ at 2.7 Å"], "other_endings": ["in the same DFT with ZnS ending in S, Zn₂ at 1.3 Å, S₂ at 2.7 Å, which ranks 0.45 J/m² behind: valence offset −2.58 eV, conduction offset −0.51 eV, dipole +0.06 eV and work of separation 0.14 J/m², with a bare ionisation energy of 8.11 eV for ZnS and S–Sb nearest across (its joined cell's furthest atom, of Zn, moved 0.49 Å)"], "bonding": "shortest distance across 2.49 Å (Zn–Se, the film's atom first); contacts within 1.17 times their covalent radii and 0.7 Å of both atoms' shortest: Zn–Se 2.2 per nm² at 2.49–2.68 Å", "structure": {"cell_A": [[0.0, 11.636, 0.0], [-11.974, 0.0, 0.0], [0.0, 0.0, 56.0]], "symbols": "Se Sb Se Se Sb Sb Se Se Sb Se Se Sb Se Se Sb Sb Se Se Sb Se Se Sb Se Se Sb Sb Se Se Sb Se Se Sb Se Se Sb Sb Se Se Sb Se Se Sb Se Se Sb Sb Se Se Sb Se Se Sb Se Se Sb Sb Se Se Sb Se Se Sb Se Se Sb Sb Se Se Sb Se Se Sb Se Se Sb Sb Se Se Sb Se Se Sb Se Se Sb Sb Se Se Sb Se Se Sb Se Se Sb Sb Se Se Sb Se Se Sb Se Se Sb Sb Se Se Sb Se Se Sb Se Se Sb Sb Se Se Sb Se Zn S S Zn Zn S S Zn Zn S S Zn Zn S S Zn Zn S S Zn Zn S S Zn Zn S S Zn Zn S S Zn Zn S S Zn Zn S S Zn Zn S S Zn Zn S S Zn Zn S S Zn Zn S S Zn Zn S S Zn Zn S S Zn Zn S S Zn Zn S S Zn Zn S S Zn Zn S S Zn Zn S S Zn Zn S S Zn Zn S S Zn Zn S S Zn Zn S S Zn Zn S S Zn Zn S S Zn Zn S S Zn Zn S S Zn Zn S S Zn Zn S S Zn Zn S S Zn Zn S S Zn Zn S S Zn Zn S S Zn", "substrate_atoms": 120, "positions_from_the_learned_potential_A": [[-6.99, 2.22, 6.77], [-5.0, 0.53, 7.64], [-5.0, 5.28, 7.58], [-6.99, 10.08, 8.76], [-6.99, 4.04, 8.83], [-4.99, 7.88, 9.75], [-4.99, 1.49, 10.02], [-6.99, 6.42, 10.85], [-6.99, 11.21, 11.09], [-4.99, 9.39, 11.92], [-6.99, 3.57, 12.87], [-4.99, 5.38, 13.65], [-4.99, 0.63, 13.86], [-6.99, 7.3, 14.75], [-6.99, 2.0, 15.03], [-4.99, 9.64, 15.75], [-4.99, 4.33, 16.03], [-6.99, 11.0, 16.92], [-6.99, 6.26, 17.13], [-4.99, 8.07, 17.91], [-6.99, 2.25, 18.87], [-4.99, 0.44, 19.65], [-4.99, 5.18, 19.86], [-6.99, 10.15, 20.75], [-6.99, 3.82, 21.03], [-4.99, 7.81, 21.75], [-4.99, 1.49, 22.03], [-6.99, 6.45, 22.92], [-6.99, 11.2, 23.13], [-4.99, 9.39, 23.91], [-7.0, 3.56, 24.8], [-4.95, 5.43, 25.6], [-4.98, 0.65, 25.88], [-6.88, 7.26, 26.72], [-6.91, 2.14, 27.0], [-5.03, 9.84, 27.79], [-4.97, 4.17, 27.91], [-7.04, 11.03, 29.07], [-6.96, 6.33, 29.14], [-4.89, 8.17, 29.88], [-3.0, 2.22, 6.77], [-1.01, 0.53, 7.64], [-1.0, 5.28, 7.58], [-2.99, 10.08, 8.76], [-3.0, 4.04, 8.83], [-1.0, 7.88, 9.75], [-1.0, 1.49, 10.02], [-3.0, 6.42, 10.85], [-3.0, 11.21, 11.09], [-1.0, 9.39, 11.92], [-2.99, 3.57, 12.87], [-1.0, 5.38, 13.65], [-1.0, 0.63, 13.86], [-2.99, 7.3, 14.75], [-2.99, 2.0, 15.03], [-1.0, 9.64, 15.75], [-1.0, 4.33, 16.03], [-2.99, 11.0, 16.92], [-2.99, 6.26, 17.13], [-1.0, 8.07, 17.91], [-2.99, 2.25, 18.87], [-1.0, 0.44, 19.65], [-1.0, 5.18, 19.86], [-2.99, 10.15, 20.75], [-2.99, 3.82, 21.03], [-1.0, 7.81, 21.75], [-1.0, 1.49, 22.03], [-2.99, 6.45, 22.92], [-2.99, 11.2, 23.13], [-1.0, 9.39, 23.91], [-2.93, 3.54, 24.78], [-0.97, 5.46, 25.65], [-0.92, 0.57, 26.03], [-2.97, 7.26, 26.68], [-3.09, 2.2, 26.99], [-1.0, 10.17, 27.87], [-1.01, 4.23, 27.99], [-3.13, 11.24, 29.17], [-3.02, 6.36, 29.13], [-0.95, 7.83, 29.98], [-10.98, 2.22, 6.77], [-8.99, 0.53, 7.64], [-8.99, 5.28, 7.58], [-10.98, 10.08, 8.76], [-10.98, 4.04, 8.83], [-8.99, 7.88, 9.75], [-8.98, 1.49, 10.02], [-10.98, 6.42, 10.85], [-10.98, 11.21, 11.09], [-8.98, 9.39, 11.92], [-10.98, 3.57, 12.87], [-8.98, 5.38, 13.65], [-8.98, 0.63, 13.86], [-10.98, 7.3, 14.75], [-10.98, 2.0, 15.03], [-8.98, 9.64, 15.75], [-8.98, 4.33, 16.03], [-10.98, 11.0, 16.92], [-10.98, 6.26, 17.13], [-8.98, 8.07, 17.91], [-10.98, 2.25, 18.87], [-8.98, 0.44, 19.65], [-8.98, 5.18, 19.86], [-10.98, 10.15, 20.75], [-10.98, 3.82, 21.03], [-8.98, 7.81, 21.75], [-8.98, 1.49, 22.03], [-10.98, 6.45, 22.92], [-10.98, 11.2, 23.13], [-8.98, 9.39, 23.91], [-10.95, 3.54, 24.88], [-8.97, 5.41, 25.64], [-9.0, 0.67, 25.9], [-11.0, 7.21, 26.74], [-10.97, 2.18, 27.11], [-9.01, 10.15, 27.6], [-8.88, 4.28, 28.01], [-10.93, 11.12, 29.22], [-11.0, 6.1, 29.1], [-8.98, 7.93, 29.61], [-3.76, 4.68, 49.23], [-3.09, 6.66, 49.0], [-11.62, 5.02, 49.0], [-4.96, 7.0, 47.59], [-1.37, 5.84, 47.61], [-1.98, 4.1, 46.2], [-0.75, 7.57, 46.2], [-3.76, 4.67, 44.84], [-2.56, 8.16, 44.86], [-3.16, 6.42, 43.47], [-11.54, 5.25, 43.47], [-0.17, 9.32, 42.12], [-1.37, 5.83, 42.12], [-1.97, 4.09, 40.72], [-0.77, 7.58, 40.72], [-3.76, 4.67, 39.37], [-2.56, 8.16, 39.37], [-3.16, 6.42, 37.98], [-11.54, 5.25, 37.98], [-0.17, 9.34, 36.61], [-1.37, 5.82, 36.64], [-1.93, 4.08, 35.23], [-0.81, 7.58, 35.28], [-10.94, 7.02, 33.96], [-2.61, 8.22, 33.92], [-3.35, 6.47, 32.53], [-11.36, 5.25, 32.47], [-1.24, 6.29, 32.0], [-10.95, 7.01, 49.23], [-10.27, 8.99, 49.0], [-6.83, 7.35, 49.0], [-0.17, 9.32, 47.59], [-8.55, 8.16, 47.61], [-9.16, 6.42, 46.2], [-7.94, 9.9, 46.2], [-10.94, 7.0, 44.84], [-9.75, 10.49, 44.86], [-10.35, 8.74, 43.47], [-6.76, 7.58, 43.47], [-7.35, 0.02, 42.12], [-8.55, 8.16, 42.12], [-9.15, 6.42, 40.72], [-7.95, 9.91, 40.72], [-10.95, 7.0, 39.37], [-9.75, 10.49, 39.37], [-10.35, 8.74, 37.98], [-6.76, 7.58, 37.98], [-7.34, 0.04, 36.61], [-8.54, 8.18, 36.64], [-9.16, 6.41, 35.3], [-7.92, 9.91, 35.26], [-6.12, 9.36, 33.85], [-9.73, 10.52, 33.96], [-10.61, 8.86, 32.64], [-6.65, 7.5, 32.59], [-8.65, 8.16, 32.03], [-1.37, 0.03, 49.23], [-0.69, 2.0, 49.0], [-9.22, 0.37, 49.0], [-2.56, 2.34, 47.59], [-10.95, 1.18, 47.61], [-11.56, 11.08, 46.2], [-10.33, 2.91, 46.2], [-1.36, 0.02, 44.84], [-0.17, 3.51, 44.86], [-0.77, 1.76, 43.47], [-9.15, 0.6, 43.47], [-9.75, 4.67, 42.12], [-10.95, 1.18, 42.12], [-11.54, 11.07, 40.72], [-10.35, 2.93, 40.72], [-1.37, 0.02, 39.37], [-0.17, 3.51, 39.37], [-0.77, 1.76, 37.98], [-9.15, 0.6, 37.98], [-9.76, 4.64, 36.63], [-10.94, 1.2, 36.63], [-11.57, 11.12, 35.25], [-10.35, 2.92, 35.2], [-8.56, 2.32, 33.83], [-0.17, 3.51, 33.8], [-0.95, 1.81, 32.36], [-8.92, 0.49, 32.43], [-10.96, 1.03, 32.06], [-8.55, 2.35, 49.23], [-7.88, 4.33, 49.0], [-4.43, 2.7, 49.0], [-9.75, 4.67, 47.59], [-6.16, 3.51, 47.61], [-6.77, 1.77, 46.2], [-5.54, 5.24, 46.2], [-8.55, 2.34, 44.84], [-7.35, 5.83, 44.86], [-7.95, 4.09, 43.47], [-4.36, 2.93, 43.47], [-4.96, 7.0, 42.12], [-6.16, 3.51, 42.12], [-6.76, 1.76, 40.72], [-5.56, 5.25, 40.72], [-8.55, 2.34, 39.37], [-7.35, 5.83, 39.37], [-7.95, 4.09, 37.98], [-4.36, 2.93, 37.98], [-4.97, 6.98, 36.61], [-6.16, 3.48, 36.62], [-6.73, 1.77, 35.19], [-5.55, 5.21, 35.24], [-3.71, 4.63, 33.87], [-7.4, 5.81, 33.94], [-8.16, 4.17, 32.41], [-4.14, 2.86, 32.39], [-6.15, 3.51, 32.22], [-6.16, 9.33, 49.23], [-5.48, 11.31, 49.0], [-2.04, 9.68, 49.0], [-7.35, 0.02, 47.59], [-3.76, 10.49, 47.61], [-4.37, 8.75, 46.2], [-3.15, 0.59, 46.2], [-6.15, 9.32, 44.84], [-4.96, 1.18, 44.86], [-5.56, 11.07, 43.47], [-1.97, 9.91, 43.47], [-2.56, 2.34, 42.12], [-3.76, 10.49, 42.12], [-4.36, 8.74, 40.72], [-3.16, 0.6, 40.72], [-6.16, 9.32, 39.37], [-4.96, 1.18, 39.37], [-5.56, 11.07, 37.98], [-1.97, 9.91, 37.98], [-2.56, 2.35, 36.62], [-3.76, 10.5, 36.64], [-4.39, 8.76, 35.28], [-3.17, 0.61, 35.25], [-1.4, 0.04, 33.85], [-4.91, 1.12, 33.81], [-5.65, 11.1, 32.39], [-1.81, 9.85, 32.52], [-3.71, 10.43, 31.58]], "relaxed_positions_A": [[-6.99, 2.22, 6.77], [-5.0, 0.53, 7.64], [-5.0, 5.28, 7.58], [-6.99, 10.08, 8.76], [-6.99, 4.04, 8.83], [-4.99, 7.88, 9.75], [-4.99, 1.49, 10.02], [-6.99, 6.42, 10.85], [-6.99, 11.21, 11.09], [-4.99, 9.39, 11.92], [-6.99, 3.57, 12.87], [-4.99, 5.38, 13.65], [-4.99, 0.63, 13.86], [-6.99, 7.3, 14.75], [-6.99, 2.0, 15.03], [-4.99, 9.64, 15.75], [-4.99, 4.33, 16.03], [-6.99, 11.0, 16.92], [-6.99, 6.26, 17.13], [-4.99, 8.07, 17.91], [-6.99, 2.25, 18.87], [-4.99, 0.44, 19.65], [-4.99, 5.18, 19.86], [-6.99, 10.15, 20.75], [-6.99, 3.82, 21.03], [-4.99, 7.81, 21.75], [-4.99, 1.49, 22.03], [-6.99, 6.45, 22.92], [-6.99, 11.2, 23.13], [-4.99, 9.39, 23.91], [-6.99, 3.55, 24.79], [-4.95, 5.4, 25.61], [-4.98, 0.64, 25.86], [-6.88, 7.23, 26.71], [-6.92, 2.13, 26.99], [-5.03, 9.86, 27.76], [-4.96, 4.17, 27.9], [-7.03, 11.02, 29.06], [-6.93, 6.36, 29.16], [-4.92, 8.18, 29.87], [-3.0, 2.22, 6.77], [-1.01, 0.53, 7.64], [-1.0, 5.28, 7.58], [-2.99, 10.08, 8.76], [-3.0, 4.04, 8.83], [-1.0, 7.88, 9.75], [-1.0, 1.49, 10.02], [-3.0, 6.42, 10.85], [-3.0, 11.21, 11.09], [-1.0, 9.39, 11.92], [-2.99, 3.57, 12.87], [-1.0, 5.38, 13.65], [-1.0, 0.63, 13.86], [-2.99, 7.3, 14.75], [-2.99, 2.0, 15.03], [-1.0, 9.64, 15.75], [-1.0, 4.33, 16.03], [-2.99, 11.0, 16.92], [-2.99, 6.26, 17.13], [-1.0, 8.07, 17.91], [-2.99, 2.25, 18.87], [-1.0, 0.44, 19.65], [-1.0, 5.18, 19.86], [-2.99, 10.15, 20.75], [-2.99, 3.82, 21.03], [-1.0, 7.81, 21.75], [-1.0, 1.49, 22.03], [-2.99, 6.45, 22.92], [-2.99, 11.2, 23.13], [-1.0, 9.39, 23.91], [-2.92, 3.52, 24.77], [-0.97, 5.46, 25.65], [-0.93, 0.57, 26.0], [-2.97, 7.26, 26.69], [-3.07, 2.17, 26.97], [-1.01, 10.13, 27.85], [-1.0, 4.24, 27.97], [-3.11, 11.2, 29.15], [-3.01, 6.4, 29.16], [-0.94, 7.87, 30.0], [-10.98, 2.22, 6.77], [-8.99, 0.53, 7.64], [-8.99, 5.28, 7.58], [-10.98, 10.08, 8.76], [-10.98, 4.04, 8.83], [-8.99, 7.88, 9.75], [-8.98, 1.49, 10.02], [-10.98, 6.42, 10.85], [-10.98, 11.21, 11.09], [-8.98, 9.39, 11.92], [-10.98, 3.57, 12.87], [-8.98, 5.38, 13.65], [-8.98, 0.63, 13.86], [-10.98, 7.3, 14.75], [-10.98, 2.0, 15.03], [-8.98, 9.64, 15.75], [-8.98, 4.33, 16.03], [-10.98, 11.0, 16.92], [-10.98, 6.26, 17.13], [-8.98, 8.07, 17.91], [-10.98, 2.25, 18.87], [-8.98, 0.44, 19.65], [-8.98, 5.18, 19.86], [-10.98, 10.15, 20.75], [-10.98, 3.82, 21.03], [-8.98, 7.81, 21.75], [-8.98, 1.49, 22.03], [-10.98, 6.45, 22.92], [-10.98, 11.2, 23.13], [-8.98, 9.39, 23.91], [-10.95, 3.54, 24.86], [-8.96, 5.4, 25.65], [-9.0, 0.68, 25.88], [-10.99, 7.21, 26.73], [-10.97, 2.18, 27.1], [-9.02, 10.13, 27.59], [-8.89, 4.26, 27.99], [-10.93, 11.1, 29.19], [-11.0, 6.15, 29.12], [-8.96, 7.96, 29.62], [-3.77, 4.68, 49.22], [-3.09, 6.66, 48.99], [-11.62, 5.03, 48.99], [-4.96, 7.0, 47.58], [-1.37, 5.84, 47.6], [-1.98, 4.1, 46.19], [-0.76, 7.57, 46.19], [-3.76, 4.67, 44.83], [-2.57, 8.17, 44.85], [-3.17, 6.42, 43.46], [-11.55, 5.26, 43.46], [-0.17, 9.33, 42.11], [-1.37, 5.84, 42.11], [-1.97, 4.09, 40.72], [-0.77, 7.58, 40.72], [-3.77, 4.68, 39.37], [-2.57, 8.17, 39.37], [-3.17, 6.42, 37.97], [-11.55, 5.26, 37.97], [-0.17, 9.34, 36.62], [-1.38, 5.82, 36.64], [-1.94, 4.09, 35.22], [-0.81, 7.57, 35.26], [-10.94, 7.02, 33.96], [-2.61, 8.23, 33.92], [-3.36, 6.48, 32.51], [-11.35, 5.25, 32.44], [-1.25, 6.26, 32.06], [-10.95, 7.01, 49.22], [-10.28, 8.99, 48.99], [-6.83, 7.35, 48.99], [-0.17, 9.33, 47.58], [-8.55, 8.17, 47.6], [-9.17, 6.43, 46.19], [-7.94, 9.9, 46.19], [-10.95, 7.0, 44.83], [-9.75, 10.49, 44.85], [-10.35, 8.75, 43.46], [-6.76, 7.58, 43.46], [-7.36, 0.02, 42.11], [-8.56, 8.17, 42.11], [-9.15, 6.42, 40.72], [-7.96, 9.91, 40.72], [-10.95, 7.0, 39.37], [-9.75, 10.49, 39.37], [-10.35, 8.75, 37.97], [-6.76, 7.58, 37.97], [-7.35, 0.04, 36.62], [-8.54, 8.18, 36.64], [-9.16, 6.41, 35.29], [-7.92, 9.92, 35.24], [-6.12, 9.37, 33.84], [-9.73, 10.53, 33.95], [-10.62, 8.87, 32.62], [-6.65, 7.49, 32.56], [-8.64, 8.18, 32.08], [-1.37, 0.03, 49.22], [-0.7, 2.01, 48.99], [-9.22, 0.37, 48.99], [-2.57, 2.35, 47.58], [-10.95, 1.19, 47.6], [-11.56, 11.08, 46.19], [-10.33, 2.92, 46.19], [-1.37, 0.02, 44.83], [-0.17, 3.51, 44.85], [-0.77, 1.77, 43.46], [-9.15, 0.6, 43.46], [-9.75, 4.68, 42.11], [-10.95, 1.18, 42.11], [-11.55, 11.08, 40.72], [-10.35, 2.93, 40.72], [-1.37, 0.02, 39.37], [-0.17, 3.51, 39.37], [-0.77, 1.77, 37.97], [-9.15, 0.6, 37.97], [-9.77, 4.64, 36.63], [-10.95, 1.21, 36.64], [-11.57, 11.13, 35.25], [-10.36, 2.92, 35.19], [-8.56, 2.33, 33.83], [-0.18, 3.51, 33.8], [-0.95, 1.82, 32.35], [-8.92, 0.5, 32.41], [-10.95, 1.07, 32.12], [-8.56, 2.36, 49.22], [-7.88, 4.34, 48.99], [-4.43, 2.7, 48.99], [-9.75, 4.68, 47.58], [-6.16, 3.51, 47.6], [-6.77, 1.77, 46.19], [-5.54, 5.25, 46.19], [-8.55, 2.35, 44.83], [-7.36, 5.84, 44.85], [-7.96, 4.09, 43.46], [-4.36, 2.93, 43.46], [-4.96, 7.0, 42.11], [-6.16, 3.51, 42.11], [-6.76, 1.77, 40.72], [-5.56, 5.26, 40.72], [-8.56, 2.35, 39.37], [-7.36, 5.84, 39.37], [-7.96, 4.09, 37.97], [-4.36, 2.93, 37.97], [-4.97, 6.98, 36.62], [-6.16, 3.49, 36.63], [-6.74, 1.77, 35.18], [-5.55, 5.21, 35.22], [-3.73, 4.63, 33.86], [-7.4, 5.8, 33.94], [-8.16, 4.17, 32.39], [-4.14, 2.85, 32.37], [-6.15, 3.5, 32.23], [-6.16, 9.34, 49.22], [-5.49, 11.32, 48.99], [-2.04, 9.68, 48.99], [-7.36, 0.02, 47.58], [-3.76, 10.49, 47.6], [-4.38, 8.76, 46.19], [-3.15, 0.59, 46.19], [-6.16, 9.33, 44.83], [-4.96, 1.18, 44.85], [-5.56, 11.08, 43.46], [-1.97, 9.91, 43.46], [-2.57, 2.35, 42.11], [-3.77, 10.49, 42.11], [-4.36, 8.75, 40.72], [-3.17, 0.6, 40.72], [-6.16, 9.33, 39.37], [-4.96, 1.18, 39.37], [-5.56, 11.08, 37.97], [-1.97, 9.91, 37.97], [-2.57, 2.35, 36.62], [-3.76, 10.5, 36.64], [-4.39, 8.77, 35.27], [-3.18, 0.61, 35.24], [-1.4, 0.05, 33.86], [-4.92, 1.13, 33.81], [-5.67, 11.11, 32.36], [-1.8, 9.86, 32.51], [-3.71, 10.46, 31.65]], "largest_force_eV_per_A": 0.053}, "notes_on_the_results": {"warnings": ["ZnS's bare levels, and so the dipole, are those of its partly filled plane, and may be far from a real surface's. So may the line-up, where the crystals hardly bond."]}, "run_times": ["structure search with the learned potential PET-MAD and D3 (260 atoms): 594 s on 16 vCPUs (AMD EPYC).", "r²SCAN+rVV10 potentials and edges of a bulk crystal in our DFT code, 2 runs (2 to 20 atoms): 4 to 27 s each on 16 vCPUs (AMD EPYC).", "HSE06 band edges of a bulk crystal in our DFT code, 2 runs (2 to 20 atoms): 9 to 43 s each on 16 vCPUs (AMD EPYC, Intel Xeon).", "r²SCAN+rVV10 relaxation of a slab in our DFT code, 5 runs (120 to 260 atoms): 104 to 1,364 s each on 16 vCPUs (AMD EPYC, Intel Xeon).", "r²SCAN+rVV10 single point of a slab in our DFT code, 5 runs (120 to 260 atoms): 71 to 583 s each on 16 vCPUs (AMD EPYC, Intel Xeon)."]}